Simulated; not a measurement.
{"material": "Fm-3m TiC(100) on R3m InGaZnO₄(11-20)", "family": "metals on semiconductors and insulators", "design": {"substrate": "InGaZnO4", "film": "TiC", "fit": 1}, "method": "One abrupt interface between two stoichiometric slabs in vacuum, at 0 K, with the film strained to the substrate. Indices are on the axes of each space group's standard setting. Each crystal was relaxed beforehand in r²SCAN+rVV10 in VASP. The learned potential PET-MAD ranked its faces and endings, and with D3 chose the arrangement, and but for magnetic metals and some other magnets set the film's thinning and inner displacements and each slab's far face, which DFT holds as they are. r²SCAN+rVV10 in our DFT code (PAW, 480 eV, dipole correction) relaxed up to 6 Å on each side of the interface, and the same atoms of each slab alone, for up to three pairs of endings. The values are those of the pair with the highest work of separation less the cost of its two cuts, which is the potential's less what the bare slabs gain in DFT. Band edges are those of the unstrained bulk crystals in HSE06, plus any spin–orbit shift from r²SCAN in VASP, lined up by the atoms' potentials in each slab's middle, and followed to the interface along any field there.", "check_against_measurements": {"summary": "The barriers were compared with published measurements on 249 pairs, whatever face was measured and with a pair's two barriers related by its measured gap, and were 0.45 eV off for electrons and 0.53 for holes (root mean square), with the largest misses on wide gaps. Their differences between two substrates under one metal beat predicting none, though for electrons only narrowly without the gaps of over 5 eV, but those between two metals on one substrate didn't: they were 0.44 eV off against 0.38, though 70% of those measured at 0.2 eV or more had the right sign. The works were compared with those of 62 pairs, mostly from liquid drops on ceramics or glass and then raised by 28% (the median by which the solid metals' calculated surface energies exceed their liquids' measured surface tensions), and were 0.76 J/m² too high on average, most of all on nitrides, SiC and diamond, and their differences were worse than predicting none (1.04 against 0.54 J/m²). The dipole is unchecked. Where two metals' barriers were calculated to differ by 0.65 eV or more, the measured difference was typically a third of that, so a ranking of metals is the calculation's, and may not hold in real contacts. The 25 electron barriers that were calculated at 0.6 eV or less, with 1.5 eV or more for holes, were 0.5 eV too low on average. About a fifth of the library was added after this comparison: most of its magnets, ordered alloys and semimetals, every crystal of over 24 atoms, and those with Pr, Nd or a noble gas. Eleven electron barriers with those metals, seven of them Cr's, were then 0.77 eV off, or 0.43 without Cr on BN, which was 2.2 eV too low. Three more were stopped unfinished.", "properties": {"electron barrier": {"bar": "missed, with an error in a change of substrate of 0.63 eV, against a bar of 0.40 and 1.31 for predicting no change", "least_change_taken_as_resolved": "0.65 eV"}, "hole barrier": {"bar": "missed, with an error in a change of substrate of 0.80 eV, against a bar of 0.40 and 1.71 for predicting no change", "least_change_taken_as_resolved": "0.8 eV"}}, "failed": {"a barrier's change between two metals on one substrate": "an error of 0.44 eV, against a bar of 0.40 and 0.38 for predicting no change", "work of separation": "an error in a change of 1.04 J/m², against a bar of 0.45 and 0.54 for predicting no change"}}, "warnings": ["InGaZnO₄ is a small ordered cell, which stands for a crystal whose mixed atoms are usually disordered. Its gap and band edges may differ from a random one's by a few tenths of an eV.", "Nothing tests how far the two crystals would react in time, or whether this interface could be grown. Other faces, endings or oxygen contents can give very different values."], "caution": "Some of these results are doubtful; see the notes after them.", "substrate": {"formula": "InGaZnO4", "space_group": "R3m", "lattice_lengths_A": [3.31, 3.31, 25.721], "face": "(11-20)", "cells_in_the_ending": 1, "outer_planes_before_relaxing": "InGaZnO₄, InGaZnO₄ at 1.7 Å", "on_the_relaxed_bare_face": "each element's outermost atom lies at a depth of 0.0 Å for O, 0.3 Å for In, 0.3 Å for Ga and 0.4 Å for Zn", "hse06_gap_eV": 2.99, "r2scan_rvv10_gap_without_spin_orbit_coupling_eV": 1.71, "spin_orbit_coupling_included": true, "bare_ionisation_energy_eV": 7.15, "bare_electron_affinity_eV": 4.16}, "film": {"formula": "TiC", "space_group": "Fm-3m", "lattice_lengths_A": [4.326, 4.326, 4.326], "face": "(100)", "cells_in_the_ending": 1, "outer_planes_before_relaxing": "TiC, TiC at 2.2 Å", "on_the_relaxed_bare_face": "each element's outermost atom lies at a depth of 0.0 Å for C and 0.1 Å for Ti", "note": "The lattice lengths are the unstrained crystal's, and the bare levels the strained film's.", "bare_work_function_eV": 4.66}, "fit": "10 cells of TiC(100) on 2 of InGaZnO₄(11-20), with [010] along [1-10-1], in 98.3 Å² and 274 atoms; the film is strained by +4.2% and +0.8% in the plane and −1.0% along its normal", "values": {"electron_barrier_eV": 0.57, "hole_barrier_eV": 2.42, "work_of_separation_J_per_m2": 1.67, "shortest_distance_across_A": 2.0, "interface_dipole_eV": -0.07}, "standard_errors": {}, "definitions": {"electron_barrier_eV": "The substrate's conduction edge less the Fermi level.", "hole_barrier_eV": "The Fermi level less the substrate's valence edge.", "work_of_separation_J_per_m2": "The energy to part the interface into two relaxed slabs, with the film still strained.", "shortest_distance_across_A": "The shortest distance between an atom of the substrate and one of the film.", "interface_dipole_eV": "How far joining raises the film's levels against the substrate's, from where a common vacuum level puts them."}, "search": ["the learned potential PET-MAD, with D3's dispersion, relaxed 32 placings, and has a work of separation of 1.94 J/m² for this one", "InGaZnO₄ ends, before relaxing and in one cell of its face, in InGaZnO₄, InGaZnO₄ at 1.7 Å", "TiC ends, before relaxing and in one cell of its face, in TiC, TiC at 2.2 Å"], "other_endings": [], "bonding": "shortest distance across 2.00 Å (Ti–O, the film's atom first); contacts within 1.17 times their covalent radii and 0.7 Å of both atoms' shortest: Ti–O 8.1 per nm² at 2.00–2.58 Å, C–Ga 2.0 per nm² at 2.06–2.17 Å, C–Zn 2.0 per nm² at 2.08–2.23 Å, C–In 1.0 per nm² at 2.54 Å, Ti–In 2.0 per nm² at 2.70–2.71 Å", "structure": {"cell_A": [[1.911, 8.574, 0.0], [-11.466, 0.0, 0.0], [0.0, 0.0, 43.2]], "symbols": "Zn In Ga O O O O Zn In Ga O O O O Zn In Ga O O O O Zn In Ga O O O O Zn In Ga O O O O Zn In Ga O O O O Zn In Ga O O O O Zn In Ga O O O O Zn In Ga O O O O Zn In Ga O O O O Zn In Ga O O O O Zn In Ga O O O O Zn In Ga O O O O Zn In Ga O O O O Zn In Ga O O O O Zn In Ga O O O O Zn In Ga O O O O Zn In Ga O O O O Zn In Ga O O O O Zn In Ga O O O O Zn In Ga O O O O Zn In Ga O O O O Ti C Ti C Ti C Ti C Ti C Ti C Ti C Ti C Ti C Ti C Ti C Ti C Ti C Ti C Ti C Ti C Ti C Ti C Ti C Ti C Ti C Ti C Ti C Ti C Ti C Ti C Ti C Ti C Ti C Ti C Ti C Ti C Ti C Ti C Ti C Ti C Ti C Ti C Ti C Ti C Ti C Ti C Ti C Ti C Ti C Ti C Ti C Ti C Ti C Ti C Ti C Ti C Ti C Ti C Ti C Ti C Ti C Ti C Ti C Ti C", "substrate_atoms": 154, "positions_from_the_learned_potential_A": [[-11.1, 0.28, 7.26], [-3.8, 3.44, 7.15], [-2.1, 6.02, 7.17], [-3.95, 5.73, 7.04], [-1.9, 7.83, 6.92], [-1.84, 4.18, 6.89], [0.31, 2.14, 7.0], [-0.9, 8.57, 8.55], [-0.93, 3.05, 8.57], [0.92, 6.09, 8.65], [-0.96, 6.1, 8.71], [1.03, 8.07, 8.53], [-4.85, 4.14, 8.88], [-2.82, 2.0, 8.56], [-9.53, 8.55, 10.31], [-3.82, 2.96, 10.32], [-1.92, 6.05, 10.33], [-3.82, 6.18, 10.3], [-1.86, 8.07, 10.26], [-1.95, 4.1, 10.29], [-0.02, 1.94, 10.29], [-2.87, 0.01, 11.95], [-0.96, 3.03, 11.95], [0.96, 6.06, 11.95], [-0.96, 6.07, 11.95], [0.96, 8.02, 11.95], [-4.78, 4.11, 11.95], [-2.87, 1.97, 11.95], [-0.0, 0.01, 13.61], [-3.82, 3.03, 13.61], [-1.91, 6.06, 13.61], [-3.82, 6.07, 13.61], [-1.91, 8.02, 13.61], [-1.91, 4.11, 13.61], [0.0, 1.97, 13.61], [-2.87, 0.01, 15.26], [-0.96, 3.03, 15.26], [0.96, 6.06, 15.26], [-0.96, 6.07, 15.26], [0.96, 8.02, 15.26], [-4.78, 4.11, 15.26], [-2.87, 1.97, 15.26], [-0.0, 0.01, 16.92], [-3.82, 3.03, 16.92], [-1.91, 6.06, 16.92], [-3.82, 6.07, 16.92], [-1.91, 8.02, 16.92], [-1.91, 4.11, 16.92], [0.0, 1.97, 16.92], [-2.87, 0.01, 18.57], [-0.96, 3.03, 18.57], [0.96, 6.06, 18.57], [-0.96, 6.07, 18.57], [0.96, 8.02, 18.57], [-4.78, 4.11, 18.57], [-2.87, 1.97, 18.57], [-11.39, 0.0, 20.16], [-3.83, 3.08, 20.2], [-1.96, 6.07, 20.19], [-3.85, 6.15, 20.25], [-1.93, 8.06, 20.22], [-1.93, 4.13, 20.2], [0.01, 1.96, 20.2], [-2.75, 0.11, 21.71], [-0.95, 3.03, 21.85], [0.91, 5.98, 21.76], [-0.95, 6.07, 21.79], [0.98, 7.97, 21.74], [-4.77, 4.26, 21.89], [-2.83, 2.07, 21.83], [1.65, 8.31, 23.51], [-3.69, 3.3, 23.4], [-1.66, 6.18, 23.52], [-3.53, 6.44, 23.48], [-1.37, 8.19, 23.54], [-1.77, 4.2, 23.51], [-0.08, 1.74, 23.44], [-5.37, 0.28, 7.26], [-9.53, 3.44, 7.15], [-7.84, 6.02, 7.17], [-9.68, 5.73, 7.04], [-7.63, 7.83, 6.92], [-7.58, 4.18, 6.89], [-5.42, 2.14, 7.0], [-6.64, 8.57, 8.55], [-6.66, 3.05, 8.57], [-4.81, 6.09, 8.65], [-6.7, 6.1, 8.71], [-4.71, 8.07, 8.53], [0.88, 4.14, 8.88], [-8.55, 2.0, 8.56], [-3.8, 8.55, 10.31], [-9.55, 2.96, 10.32], [-7.65, 6.05, 10.33], [-9.55, 6.18, 10.3], [-7.6, 8.07, 10.26], [-7.68, 4.1, 10.29], [-5.75, 1.94, 10.29], [-8.6, 0.01, 11.95], [-6.69, 3.03, 11.95], [-4.78, 6.06, 11.95], [-6.69, 6.07, 11.95], [-4.78, 8.02, 11.95], [-10.51, 4.11, 11.95], [-8.6, 1.97, 11.95], [-5.73, 0.01, 13.61], [-9.55, 3.03, 13.61], [-7.64, 6.06, 13.61], [-9.55, 6.07, 13.61], [-7.64, 8.02, 13.61], [-7.64, 4.11, 13.61], [-5.73, 1.97, 13.61], [-8.6, 0.01, 15.26], [-6.69, 3.03, 15.26], [-4.78, 6.06, 15.26], [-6.69, 6.07, 15.26], [-4.78, 8.02, 15.26], [-10.51, 4.11, 15.26], [-8.6, 1.97, 15.26], [-5.73, 0.01, 16.92], [-9.55, 3.03, 16.92], [-7.64, 6.06, 16.92], [-9.55, 6.07, 16.92], [-7.64, 8.02, 16.92], [-7.64, 4.11, 16.92], [-5.73, 1.97, 16.92], [-8.6, 0.01, 18.57], [-6.69, 3.03, 18.57], [-4.78, 6.06, 18.57], [-6.69, 6.07, 18.57], [-4.78, 8.02, 18.57], [-10.51, 4.11, 18.57], [-8.6, 1.97, 18.57], [-5.77, 0.01, 20.23], [-9.53, 3.02, 20.18], [-7.6, 6.01, 20.25], [-9.52, 5.99, 20.2], [-7.61, 7.97, 20.25], [-7.6, 4.06, 20.28], [-5.72, 1.99, 20.25], [-6.74, 8.41, 21.99], [-6.66, 2.97, 21.96], [-4.76, 6.17, 21.98], [-6.73, 6.07, 21.99], [-4.77, 8.12, 21.98], [-10.53, 4.0, 21.82], [-8.59, 1.8, 21.8], [-5.36, 0.07, 23.47], [-9.69, 2.71, 23.34], [-7.99, 5.8, 23.53], [-9.93, 5.98, 23.51], [-7.86, 7.76, 23.57], [-7.92, 3.92, 23.41], [-5.38, 2.01, 23.38], [-4.93, 0.31, 36.21], [-0.82, 8.46, 36.31], [-0.82, 8.46, 34.15], [-4.93, 0.31, 34.16], [-4.93, 0.31, 32.02], [-0.82, 8.45, 32.03], [-0.82, 8.44, 29.86], [-4.93, 0.29, 29.89], [-4.92, 0.24, 27.76], [-0.84, 8.43, 27.7], [-0.87, 8.49, 25.44], [-5.06, 0.25, 25.64], [-6.65, 2.88, 36.21], [-4.45, 2.45, 36.31], [-4.45, 2.45, 34.15], [-6.65, 2.88, 34.16], [-6.65, 2.88, 32.02], [-4.45, 2.45, 32.03], [-4.43, 2.44, 29.9], [-6.65, 2.88, 29.93], [-6.65, 2.88, 27.86], [-4.46, 2.42, 27.79], [-4.6, 2.4, 25.78], [-6.66, 2.88, 25.8], [-3.98, 4.6, 36.21], [-1.78, 4.17, 36.31], [-1.78, 4.17, 34.15], [-3.98, 4.6, 34.16], [-3.98, 4.6, 32.02], [-1.78, 4.17, 32.03], [-1.76, 4.17, 29.87], [-3.96, 4.59, 29.89], [-3.94, 4.58, 27.76], [-1.77, 4.16, 27.71], [-1.77, 4.11, 25.57], [-4.06, 4.49, 25.59], [-5.7, 7.17, 36.21], [-3.5, 6.74, 36.31], [-3.5, 6.74, 34.15], [-5.7, 7.17, 34.16], [-5.7, 7.17, 32.02], [-3.5, 6.74, 32.03], [-3.47, 6.73, 29.88], [-5.69, 7.17, 29.9], [-5.7, 7.18, 27.8], [-3.5, 6.7, 27.72], [-3.67, 6.69, 25.57], [-5.69, 7.17, 25.64], [-9.33, 1.17, 36.21], [-7.13, 0.74, 36.31], [-7.13, 0.74, 34.15], [-9.33, 1.17, 34.16], [-9.33, 1.17, 32.02], [-7.13, 0.74, 32.03], [-7.13, 0.73, 29.91], [-9.34, 1.18, 29.89], [-9.37, 1.18, 27.77], [-7.15, 0.73, 27.8], [-7.13, 0.78, 25.78], [-9.25, 1.27, 25.57], [0.42, 3.74, 36.21], [-8.85, 3.31, 36.31], [-8.85, 3.31, 34.15], [0.42, 3.74, 34.16], [0.42, 3.74, 32.02], [-8.85, 3.31, 32.03], [-8.87, 3.33, 29.9], [0.42, 3.75, 29.88], [0.42, 3.75, 27.73], [-8.84, 3.34, 27.79], [-8.73, 3.34, 25.8], [0.51, 3.76, 25.58], [-8.37, 5.45, 36.21], [-6.17, 5.03, 36.31], [-6.17, 5.03, 34.15], [-8.37, 5.45, 34.16], [-8.37, 5.46, 32.02], [-6.17, 5.03, 32.03], [-6.17, 5.04, 29.91], [-8.38, 5.48, 29.89], [-8.38, 5.54, 27.76], [-6.16, 5.04, 27.79], [-6.17, 4.99, 25.79], [-8.25, 5.53, 25.65], [1.37, 8.03, 36.21], [-7.89, 7.6, 36.31], [-7.89, 7.6, 34.15], [1.37, 8.03, 34.16], [1.37, 8.03, 32.02], [-7.89, 7.6, 32.03], [-7.92, 7.62, 29.89], [1.36, 8.03, 29.87], [1.36, 8.05, 27.66], [-7.89, 7.64, 27.74], [-7.75, 7.7, 25.55], [1.33, 8.1, 25.55], [-2.26, 2.02, 36.21], [-0.06, 1.6, 36.31], [-0.06, 1.6, 34.15], [-2.26, 2.02, 34.16], [-2.26, 2.03, 32.02], [-0.06, 1.6, 32.03], [-0.08, 1.6, 29.87], [-2.25, 2.02, 29.88], [-2.26, 2.0, 27.73], [-0.07, 1.61, 27.71], [-0.08, 1.65, 25.52], [-2.33, 2.01, 25.56], [-1.3, 6.31, 36.21], [0.9, 5.88, 36.31], [0.9, 5.88, 34.15], [-1.3, 6.31, 34.16], [-1.3, 6.31, 32.02], [0.9, 5.88, 32.03], [0.89, 5.9, 29.86], [-1.29, 6.3, 29.87], [-1.29, 6.31, 27.65], [0.91, 5.91, 27.68], [0.96, 5.86, 25.5], [-1.25, 6.24, 25.53]], "relaxed_positions_A": [[-11.1, 0.28, 7.26], [-3.8, 3.44, 7.15], [-2.1, 6.02, 7.17], [-3.95, 5.73, 7.04], [-1.9, 7.83, 6.92], [-1.84, 4.18, 6.89], [0.31, 2.14, 7.0], [-0.9, 8.57, 8.55], [-0.93, 3.05, 8.57], [0.92, 6.09, 8.65], [-0.96, 6.1, 8.71], [1.03, 8.07, 8.53], [-4.85, 4.14, 8.88], [-2.82, 2.0, 8.56], [-9.53, 8.55, 10.31], [-3.82, 2.96, 10.32], [-1.92, 6.05, 10.33], [-3.82, 6.18, 10.3], [-1.86, 8.07, 10.26], [-1.95, 4.1, 10.29], [-0.02, 1.94, 10.29], [-2.87, 0.01, 11.95], [-0.96, 3.03, 11.95], [0.96, 6.06, 11.95], [-0.96, 6.07, 11.95], [0.96, 8.02, 11.95], [-4.78, 4.11, 11.95], [-2.87, 1.97, 11.95], [0.0, 0.01, 13.61], [-3.82, 3.03, 13.61], [-1.91, 6.06, 13.61], [-3.82, 6.07, 13.61], [-1.91, 8.02, 13.61], [-1.91, 4.11, 13.61], [0.0, 1.97, 13.61], [-2.87, 0.01, 15.26], [-0.96, 3.03, 15.26], [0.96, 6.06, 15.26], [-0.96, 6.07, 15.26], [0.96, 8.02, 15.26], [-4.78, 4.11, 15.26], [-2.87, 1.97, 15.26], [0.0, 0.01, 16.92], [-3.82, 3.03, 16.92], [-1.91, 6.06, 16.92], [-3.82, 6.07, 16.92], [-1.91, 8.02, 16.92], [-1.91, 4.11, 16.92], [0.0, 1.97, 16.92], [-2.87, 0.01, 18.57], [-0.96, 3.03, 18.57], [0.96, 6.06, 18.57], [-0.96, 6.07, 18.57], [0.96, 8.02, 18.57], [-4.78, 4.11, 18.57], [-2.87, 1.97, 18.57], [-11.39, 0.01, 20.17], [-3.83, 3.08, 20.2], [-1.96, 6.07, 20.19], [-3.86, 6.13, 20.24], [-1.94, 8.05, 20.22], [-1.93, 4.12, 20.2], [0.01, 1.96, 20.19], [-2.76, 0.11, 21.72], [-0.94, 3.03, 21.86], [0.9, 5.98, 21.77], [-0.95, 6.07, 21.78], [0.98, 7.97, 21.73], [-4.76, 4.25, 21.9], [-2.83, 2.06, 21.82], [1.64, 8.31, 23.51], [-3.68, 3.27, 23.4], [-1.66, 6.19, 23.52], [-3.54, 6.44, 23.49], [-1.39, 8.17, 23.54], [-1.78, 4.21, 23.51], [-0.08, 1.74, 23.44], [-5.37, 0.28, 7.26], [-9.53, 3.44, 7.15], [-7.84, 6.02, 7.17], [-9.68, 5.73, 7.04], [-7.63, 7.83, 6.92], [-7.58, 4.18, 6.89], [-5.42, 2.14, 7.0], [-6.64, 8.57, 8.55], [-6.66, 3.05, 8.57], [-4.81, 6.09, 8.65], [-6.7, 6.1, 8.71], [-4.71, 8.07, 8.53], [0.88, 4.14, 8.88], [-8.55, 2.0, 8.56], [-3.8, 8.55, 10.31], [-9.55, 2.96, 10.32], [-7.65, 6.05, 10.33], [-9.55, 6.18, 10.3], [-7.6, 8.07, 10.26], [-7.68, 4.1, 10.29], [-5.75, 1.94, 10.29], [-8.6, 0.01, 11.95], [-6.69, 3.03, 11.95], [-4.78, 6.06, 11.95], [-6.69, 6.07, 11.95], [-4.78, 8.02, 11.95], [-10.51, 4.11, 11.95], [-8.6, 1.97, 11.95], [-5.73, 0.01, 13.61], [-9.55, 3.03, 13.61], [-7.64, 6.06, 13.61], [-9.55, 6.07, 13.61], [-7.64, 8.02, 13.61], [-7.64, 4.11, 13.61], [-5.73, 1.97, 13.61], [-8.6, 0.01, 15.26], [-6.69, 3.03, 15.26], [-4.78, 6.06, 15.26], [-6.69, 6.07, 15.26], [-4.78, 8.02, 15.26], [-10.51, 4.11, 15.26], [-8.6, 1.97, 15.26], [-5.73, 0.01, 16.92], [-9.55, 3.03, 16.92], [-7.64, 6.06, 16.92], [-9.55, 6.07, 16.92], [-7.64, 8.02, 16.92], [-7.64, 4.11, 16.92], [-5.73, 1.97, 16.92], [-8.6, 0.01, 18.57], [-6.69, 3.03, 18.57], [-4.78, 6.06, 18.57], [-6.69, 6.07, 18.57], [-4.78, 8.02, 18.57], [-10.51, 4.11, 18.57], [-8.6, 1.97, 18.57], [-5.77, 0.03, 20.23], [-9.53, 3.01, 20.19], [-7.6, 6.0, 20.26], [-9.52, 5.99, 20.2], [-7.61, 7.97, 20.24], [-7.6, 4.06, 20.27], [-5.72, 2.0, 20.25], [-6.75, 8.4, 21.99], [-6.66, 2.97, 21.97], [-4.75, 6.17, 21.98], [-6.73, 6.07, 21.98], [-4.77, 8.11, 21.96], [-10.52, 4.0, 21.83], [-8.59, 1.8, 21.81], [-5.35, 0.07, 23.45], [-9.69, 2.7, 23.36], [-8.01, 5.8, 23.52], [-9.94, 5.99, 23.51], [-7.87, 7.76, 23.57], [-7.92, 3.93, 23.42], [-5.38, 2.01, 23.39], [-4.93, 0.32, 36.23], [-0.83, 8.46, 36.32], [-0.83, 8.46, 34.17], [-4.94, 0.32, 34.18], [-4.94, 0.32, 32.04], [-0.82, 8.46, 32.05], [-0.81, 8.45, 29.88], [-4.93, 0.29, 29.9], [-4.92, 0.26, 27.78], [-0.85, 8.44, 27.71], [-0.87, 8.48, 25.48], [-5.07, 0.26, 25.66], [-6.65, 2.89, 36.23], [-4.46, 2.46, 36.32], [-4.46, 2.46, 34.17], [-6.66, 2.89, 34.18], [-6.66, 2.89, 32.04], [-4.45, 2.46, 32.05], [-4.44, 2.45, 29.91], [-6.65, 2.89, 29.93], [-6.66, 2.89, 27.87], [-4.46, 2.42, 27.8], [-4.59, 2.4, 25.79], [-6.66, 2.89, 25.81], [-3.98, 4.6, 36.23], [-1.78, 4.18, 36.32], [-1.78, 4.18, 34.17], [-3.98, 4.6, 34.18], [-3.98, 4.61, 32.04], [-1.78, 4.17, 32.05], [-1.76, 4.18, 29.89], [-3.96, 4.59, 29.9], [-3.95, 4.6, 27.78], [-1.77, 4.16, 27.72], [-1.76, 4.13, 25.59], [-4.07, 4.49, 25.59], [-5.7, 7.18, 36.23], [-3.5, 6.75, 36.32], [-3.5, 6.75, 34.17], [-5.7, 7.18, 34.18], [-5.7, 7.18, 32.04], [-3.5, 6.75, 32.05], [-3.48, 6.74, 29.9], [-5.7, 7.18, 29.91], [-5.7, 7.18, 27.82], [-3.49, 6.7, 27.74], [-3.66, 6.7, 25.59], [-5.7, 7.17, 25.65], [-9.33, 1.17, 36.23], [-7.13, 0.75, 36.32], [-7.13, 0.75, 34.17], [-9.33, 1.17, 34.18], [-9.33, 1.18, 32.04], [-7.13, 0.74, 32.05], [-7.13, 0.73, 29.92], [-9.34, 1.19, 29.9], [-9.36, 1.18, 27.79], [-7.15, 0.73, 27.81], [-7.14, 0.77, 25.79], [-9.24, 1.28, 25.58], [0.42, 3.75, 36.23], [-8.85, 3.32, 36.32], [-8.85, 3.32, 34.17], [0.42, 3.75, 34.18], [0.42, 3.75, 32.04], [-8.85, 3.32, 32.05], [-8.87, 3.33, 29.92], [0.41, 3.76, 29.88], [0.42, 3.75, 27.74], [-8.85, 3.35, 27.81], [-8.73, 3.36, 25.81], [0.51, 3.77, 25.58], [-8.37, 5.46, 36.23], [-6.18, 5.03, 36.32], [-6.18, 5.03, 34.17], [-8.37, 5.46, 34.18], [-8.38, 5.46, 32.04], [-6.17, 5.03, 32.05], [-6.17, 5.04, 29.92], [-8.38, 5.49, 29.9], [-8.38, 5.53, 27.78], [-6.16, 5.05, 27.81], [-6.17, 5.0, 25.81], [-8.25, 5.54, 25.66], [1.37, 8.03, 36.23], [-7.9, 7.6, 36.32], [-7.9, 7.61, 34.17], [1.37, 8.03, 34.18], [1.37, 8.04, 32.04], [-7.89, 7.6, 32.05], [-7.92, 7.62, 29.9], [1.36, 8.04, 29.88], [1.36, 8.06, 27.68], [-7.9, 7.66, 27.76], [-7.76, 7.69, 25.57], [1.31, 8.12, 25.56], [-2.26, 2.03, 36.23], [-0.06, 1.6, 36.32], [-0.06, 1.6, 34.17], [-2.26, 2.03, 34.18], [-2.26, 2.03, 32.04], [-0.06, 1.6, 32.05], [-0.08, 1.6, 29.89], [-2.26, 2.02, 29.88], [-2.27, 2.02, 27.74], [-0.07, 1.62, 27.72], [-0.1, 1.65, 25.55], [-2.34, 2.01, 25.57], [-1.3, 6.32, 36.23], [0.89, 5.89, 36.32], [0.89, 5.89, 34.17], [-1.3, 6.32, 34.18], [-1.3, 6.32, 32.04], [0.9, 5.89, 32.05], [0.88, 5.9, 29.88], [-1.29, 6.31, 29.88], [-1.3, 6.31, 27.68], [0.91, 5.91, 27.7], [0.95, 5.88, 25.53], [-1.25, 6.24, 25.53]], "largest_force_eV_per_A": 0.053}, "notes_on_the_results": {"known_limit": "Against measurements of liquid metals on crystals with a gap, this method's works of separation did worse than predicting no change. They are those of ideal, clean faces, and can be many times the measured ones, above all on diamond, SiC and nitrides. Our DFT code often warns that a k-mesh, which is shifted off Γ, lacks the crystal's symmetry. For 107 bulk crystals with that warning, the HSE06 gaps were within 0.1 eV of VASP's. Its effect on the slabs is untested. "}, "run_times": ["structure search with the learned potential PET-MAD and D3 (274 atoms): 566 s on 16 vCPUs (Intel Xeon).", "r²SCAN+rVV10 potentials and edges of a bulk crystal in our DFT code (7 atoms): 7 s on 16 vCPUs (AMD EPYC).", "HSE06 band edges of a bulk crystal in our DFT code (7 atoms): 10 s on 16 vCPUs (AMD EPYC).", "r²SCAN+rVV10 relaxation of a slab in our DFT code, 3 runs (120 to 274 atoms): 49 to 578 s each on 16 vCPUs (AMD EPYC).", "r²SCAN+rVV10 single point of a slab in our DFT code (274 atoms): 693 s on 60 vCPUs (Intel Xeon).", "r²SCAN+rVV10 single point of a slab in our DFT code, 2 runs (120 to 154 atoms): 49 to 243 s each on 16 vCPUs (AMD EPYC, Intel Xeon)."]}